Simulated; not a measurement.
{"series": "Adsorption of the compounds MMe3 on fluorinated wurtzite ZnO(0001), with 5.6 bridging F per nm²", "what_changes": "the central atom M", "about": "These values are gathered from the members' own records, and the series may have further members that aren't given here. A pair of members is compared in the methods that have both. The methods disagree on it if two put it in opposite orders, each by more than any stated margin, and it's otherwise too close to tell if one is within that margin. Signs are counted likewise. A percentage is null where the mean size is within the margin. Agreement between methods doesn't show that they're right.", "quantities": [{"quantity": "adsorption energy, in eV", "methods_and_checks": ["Plane-wave PAW DFT, with one adsorbate in a periodic slab's cell. A learned potential proposed the poses, r²SCAN+rVV10 relaxed the best, and the other functionals took its lowest structure, which they relaxed again on metals and left as it was elsewhere, so another form may be lower in them. Each value is for the lowest structure found in which the adsorbate stays whole, counted from the clean slab and the free adsorbate, and is negative for binding. A member that reacted in every start, or in effect in its lowest structure, is missing. Reactions weren't searched for and no barrier was calculated, so a member with no remark on a lower product may be only metastable too. Members can also differ in their cell, as each one's coverage shows, and unlike surfaces in their slab's thickness and in how fully they're ended."], "members": [{"member": "AlMe3", "note": "0.9 per nm²; Al bonded to the surface's F at 1.76 Å, with 2 Zn–F bonds of the slab opened; counted from the monomer, though its vapour can be largely dimers; the search also met a lower product of a reaction, at -3.16 eV in r²SCAN+rVV10; its class is unchecked against measurements", "r²SCAN+rVV10": -2.03, "rev-vdW-DF2": -1.6, "RPBE-D3": -1.8, "HSE06-D3": -1.95, "ωB97M-V": -1.89}, {"member": "GaMe3", "note": "0.9 per nm²; Ga bonded to the surface's F at 2.06 Å; its class is unchecked against measurements", "r²SCAN+rVV10": -1.34, "rev-vdW-DF2": -0.93, "RPBE-D3": -1.17, "HSE06-D3": -1.24, "ωB97M-V": -1.29}, {"member": "InMe3", "note": "0.9 per nm²; C bonded to the surface's Zn at 2.11 Å, with 4 Zn–F bonds of the slab opened; the search also met a lower product of a reaction, at -2.17 eV in r²SCAN+rVV10; its class is unchecked against measurements", "r²SCAN+rVV10": -1.6, "rev-vdW-DF2": -1.14, "RPBE-D3": -1.34, "HSE06-D3": -1.42, "ωB97M-V": -1.34}], "agreement": {"margin": 0.05, "all methods": {"on_each_member's_sign": {"agree": 3, "disagree": 0}, "on_each_pair's_order": {"agree": 2, "disagree": 0, "too_close_to_tell": 1}}, "rev-vdW-DF2 against r²SCAN+rVV10": {"on_each_member's_sign": {"agree": 3, "disagree": 0}, "on_each_pair's_order": {"agree": 3, "disagree": 0}, "mean_difference": 0.433, "mean_absolute_difference_as_percent_of_the_mean_size": 26.2, "mean_absolute_difference_in_changes_between_members_as_percent_of_their_mean_size": 7.2}, "RPBE-D3 against r²SCAN+rVV10": {"on_each_member's_sign": {"agree": 3, "disagree": 0}, "on_each_pair's_order": {"agree": 3, "disagree": 0}, "mean_difference": 0.22, "mean_absolute_difference_as_percent_of_the_mean_size": 13.3, "mean_absolute_difference_in_changes_between_members_as_percent_of_their_mean_size": 13.0}, "HSE06-D3 against r²SCAN+rVV10": {"on_each_member's_sign": {"agree": 3, "disagree": 0}, "on_each_pair's_order": {"agree": 3, "disagree": 0}, "mean_difference": 0.12, "mean_absolute_difference_as_percent_of_the_mean_size": 7.2, "mean_absolute_difference_in_changes_between_members_as_percent_of_their_mean_size": 14.5}, "ωB97M-V against r²SCAN+rVV10": {"on_each_member's_sign": {"agree": 3, "disagree": 0}, "on_each_pair's_order": {"agree": 2, "disagree": 0, "too_close_to_tell": 1}, "mean_difference": 0.15, "mean_absolute_difference_as_percent_of_the_mean_size": 9.1, "mean_absolute_difference_in_changes_between_members_as_percent_of_their_mean_size": 30.4}}}]}